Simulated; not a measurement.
{"reaction": "SiF(OH)3 + H2O → Si(OH)4 + HF", "what": "Protolysis in the gas: the OH of H2O takes the place of F on Si, and that leaves with its H.", "about": "One reaction of two uncharged molecules in the gas. The first is a precursor for atomic layer or chemical vapour deposition, a fragment of one or the product of its earlier exchanges, and the other a co-reactant, etchant, by-product or radical that it may meet. Such reactions run where doses overlap, and are only analogues of those on a surface. The reaction was listed by rule, so the same pair may react faster in another way, and its molecules may never have been made. Each is taken as a monomer, though some, such as BH3 and many of Al's, dimerise. Formulas show which atoms are joined, and no multiple bonds.", "method": {"program": "PySCF 2.15.1, in Gaussian basis sets with density fitting. Elements beyond Kr have scalar-relativistic core potentials, and lighter ones no relativity.", "search": "The learned potential OrbMol-v2 searched each molecule's shapes, conformers and spins. It sought the path from random guesses with the bonds half made, and by drawing the free molecules together, and followed each saddle down on both sides. Isomers of one complex are taken to interconvert freely.", "structures": "The lowest few forms of each molecule and the lowest path's saddles were relaxed in ωB97X-D3(BJ), in def2-TZVP with def2-SVP on C and H. So were that path's intermediates, and the reactants' complex and the deepest one where the potential binds them by over 34 kJ/mol, in one whole spin. That functional also gave the harmonic vibrations (by finite differences), the dipoles, the Mayer bond orders and the Hirshfeld charges, whose free atoms are spherical, spin-restricted Hartree–Fock ones.", "energies": "Single points on those structures in def2-TZVPD, with no counterpoise correction. ωB97M-V is the main method, and each molecule has the spin that is lowest in it. Open shells are unrestricted, and so is a singlet saddle, pair's complex or molecule with a partly filled d shell, where ωB97X-D3(BJ) finds that lower. Those states were tested for stability only in that functional, from which the others start. The d⁰ molecules of Cr, Ru and Os were tested too, unless a doubt says otherwise, but are taken as open shells only where all four functionals prefer that by 8 kJ/mol or more, since exact exchange favours it. Other singlet molecules are restricted and untested. r²SCAN has no exact exchange, and usually puts barriers too low. Spin–orbit coupling is left out, but for the levels of free O, OH and halogen atoms, which are from separate first-order PBE0 runs in our DFT code.", "CCSD(T)": "On restricted Hartree–Fock orbitals with a frozen core, in def2-TZVPP, plus MP2's change on going to def2-QZVPP. It isn't extrapolated to a complete basis. Transition metals' outer s and p shells, and the d shells of Ga to Br and In to I, are correlated in these valence bases with no counterpoise correction, which overbinds their saddles and complexes (by up to 26 kJ/mol, or 39%, in a few tests in MP2).", "thermal_terms": "Ideal gases at 1 bar, of rigid rotors with unscaled harmonic vibrations, each in one conformer. The entropy of modes under about 100 cm⁻¹ is damped by Grimme's formula. All the methods share these terms.", "rates": "Transition-state theory from the free reactants over each saddle, with Eckart's tunnelling. That is in series with their meeting, as hard spheres 5 Å across, and with the products' parting, by detailed balance with such a meeting (or for a single product, with its falling apart at kT/h). They're forward rates, in the limit of high pressure, with any complex in a steady state. An error of 10 kJ/mol changes one eightfold at 300 °C. The shared entropies' error can be tenfold too, and isn't in the spread."}, "known_errors": ["Against measurements on small molecules, ωB97M-V missed three of our five marks. Its reaction enthalpies are off by 7 kJ/mol on average (8%) in 27 cases with no transition metal, which passed, and by 20 (24%) in 14 with one, which missed. Its 16 rates of abstraction are off threefold on average, which passed. Its 12 other rates are off twentyfold, and their changes between like cases by 106%, which missed. The worst are its only two of transition metals: Ti(NMe2)4 with NH3 is ten million times too slow, for no known reason, and Fe(CO)4 with H2, which changes spin, 20,000 times too fast. Its 20 activation energies are off by 7 kJ/mol (42%), which missed. In that order CCSD(T), which lacks that Ti case, is off by 6%, 16%, elevenfold, eightfold and 21%. Four more cases have no calculated rate. Nearly all the rates are of silanes and germanes, and none is of Mo, W, Ru, Rh or Ir, nor of an exchange between centres, a silylation, an addition to an oxo or a transfer of O.", "In 47 random cases with a rate, most of them small, a separate search from other random starts gave one over ten times higher in 1 (2%), by 300,000 times, and over ten times lower in 2.", "DFT refines only the potential's lowest saddle for a stage, unless that fails. "], "molecules": {"SiF(OH)3": {"spin": "singlet", "reacting_bonds": ["Si–F 1.59 Å, order 1.14"], "charges_e": ["Si +0.59"], "dipole_D": 2.12, "symmetry_number": 1}, "H2O": {"spin": "singlet", "reacting_bonds": ["H–O 0.96 Å, order 1.00"], "dipole_D": 2.05, "symmetry_number": 2}, "Si(OH)4": {"spin": "singlet", "reacting_bonds": ["Si–O 1.64 Å, order 1.25"], "charges_e": ["Si +0.57"], "dipole_D": 0.01, "symmetry_number": 2}, "HF": {"spin": "singlet", "reacting_bonds": ["H–F 0.93 Å, order 0.97"], "dipole_D": 1.9, "symmetry_number": 1}}, "reaction_enthalpy_at_298_K_kJ_mol": {"ωB97M-V": 38.5, "PW6B95-D3(BJ)": 39.5, "PBE0-D3(BJ)": 37.3, "r²SCAN-D4": 41.1, "CCSD(T)": 39.0, "range": "3.8 kJ/mol, 10% of their mean size", "signs": "agree"}, "of_which_zero_point_kJ_mol": -0.9, "reaction_entropy_at_298_K_J_mol_K": -22.0, "ωB97M-V_reaction_free_energy_at_1_bar_kJ_mol": {"100 °C": 46.6, "200 °C": 48.6, "300 °C": 50.5, "400 °C": 52.2}, "paths": [{"whole_spin": "singlet", "tries": 300, "path": "The lowest found. A lower one may exist.", "stages": [{"saddle_between": "the reactants' complex and the products' complex, by descents in DFT", "imaginary_mode_cm-1": "465i", "enthalpy_over_the_free_reactants_at_298_K_kJ_mol": {"ωB97M-V": 89.6, "PW6B95-D3(BJ)": 91.5, "PBE0-D3(BJ)": 88.1, "r²SCAN-D4": 83.2, "CCSD(T)": 102.9, "range": "19.7 kJ/mol, 22% of their mean size", "signs": "agree"}, "of_which_zero_point_kJ_mol": 8.6, "entropy_at_298_K_J_mol_K": -171.5, "parting": ["Si–F 2.05 Å, order 0.49", "H–O 1.08 Å, order 0.67"], "forming": ["Si–O 1.80 Å, order 0.78", "H–F 1.34 Å, order 0.28"], "charge_on_the_first_reactants_atoms_e": -0.22, "structure_Å": "O 0.00 0.00 0.00; H 0.22 -0.49 0.80; Si -0.37 -0.95 -1.27; O -0.90 0.10 -2.43; H -0.21 0.46 -3.00; O 0.76 -1.79 -2.10; H 1.15 -2.51 -1.59; F -0.35 -2.53 0.04; O -2.01 -1.69 -1.12; H -2.44 -1.94 -1.95; H -1.56 -2.45 -0.51"}], "lowest_complexes_found": [{"what": "the reactants' complex", "enthalpy_over_the_free_reactants_at_298_K_kJ_mol": {"ωB97M-V": -30.1, "PW6B95-D3(BJ)": -27.8, "PBE0-D3(BJ)": -31.4, "r²SCAN-D4": -32.3, "range": "4.5 kJ/mol, 15% of their mean size", "signs": "agree"}, "entropy_at_298_K_J_mol_K": -133.5, "parting": ["Si–F 1.59 Å, order 1.14", "H–O 0.97 Å, order 0.98"], "forming": ["Si–O 3.43 Å, order 0.03", "H–F 3.90 Å, order 0.00"], "charge_on_the_first_reactants_atoms_e": -0.05}]}], "rates": {"°C": [100, 200, 300, 400], "log10_rate_constant_cm3_per_molecule_and_s": {"ωB97M-V": [-27.9, -25.1, -23.2, -21.9], "PW6B95-D3(BJ)": [-28.1, -25.3, -23.4, -22.0], "PBE0-D3(BJ)": [-27.7, -24.9, -23.1, -21.8], "r²SCAN-D4": [-27.0, -24.4, -22.6, -21.4], "CCSD(T)": [-29.7, -26.5, -24.4, -22.9], "range": [2.7, 2.1, 1.8, 1.5]}, "ωB97M-V_log10_chance_per_collision": [-18.6, -15.9, -14.1, -12.8], "ωB97M-V_limited_at_300_°C_by": "a saddle", "ωB97M-V_tunnelling_factor_at_the_highest_saddle": [1.2, 1.1, 1.1, 1.0]}, "run_times": ["search over shapes, conformers and spins, with the learned potential OrbMol-v2, 4 runs (2 to 9 atoms): 12 to 23 s each on 4 vCPUs (AMD EPYC, Intel Xeon).", "ωB97X-D3(BJ) relaxations and vibrations, and single points in four functionals, in PySCF, 2 runs (8 to 9 atoms): 128 to 162 s each on 8 vCPUs (AMD EPYC).", "ωB97X-D3(BJ) relaxations and vibrations, and single points in four functionals, in PySCF, 2 runs (2 to 3 atoms): 10 to 18 s each on 4 vCPUs (AMD EPYC).", "search for a reaction's path, with the learned potential OrbMol-v2, 2 runs (11 atoms): 208 to 294 s each on 16 vCPUs (AMD EPYC, Intel Xeon).", "ωB97X-D3(BJ) saddle search and vibrations, and single points in four functionals, in PySCF (11 atoms): 1,383 s on 8 vCPUs (Intel Xeon).", "ωB97X-D3(BJ) relaxation of a complex, its vibrations, and single points in four functionals, in PySCF (11 atoms): 518 s on 8 vCPUs (Intel Xeon).", "CCSD(T) in a triple-zeta basis, and MP2 in that and a quadruple-zeta one, in PySCF (11 atoms): 1,026 s on 16 vCPUs (Intel Xeon).", "CCSD(T) in a triple-zeta basis, and MP2 in that and a quadruple-zeta one, in PySCF, 2 runs (8 to 9 atoms): 165 to 272 s each on 8 vCPUs (AMD EPYC).", "CCSD(T) in a triple-zeta basis, and MP2 in that and a quadruple-zeta one, in PySCF, 2 runs (2 to 3 atoms): 4 to 5 s each on 4 vCPUs (AMD EPYC)."]}